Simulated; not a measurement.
{"formula": "Sr3Si8P14", "space_group": "P2_1/c", "property": "elastic stiffness", "method": {"name": "r²SCAN, from the stresses under strains of about 1% with the atoms relaxed, at 0 K", "program": "dft", "known_error": "In our tests of r²SCAN on semiconductors and insulators without moments, the bulk modulus was typically 6% from the measured one (167 crystals), and the shear modulus 4%, mostly too high (57)."}, "notes": ["The constants are the independent ones, in Voigt's notation, with x along a and y in the plane of a and b.", "The first three moduli are a polycrystal's, as Hill's means of Reuss's and Voigt's bounds, and they give the sound speeds and the Debye temperature. The hydrostatic bulk modulus is a single crystal's, in the limit of zero pressure. The minimum conductivity is Cahill's estimate of what vibrations alone would carry in the same solid fully disordered, at high temperature, and isn't the crystal's.", "An elastically stable crystal can still have unstable vibrations.", "The remaining notes are on the crystal's structure and ground state.", "The gap in r²SCAN is typically 20 to 30% too narrow, by our tests."], "structure": {"cell": {"a": 12.402, "b": 13.74, "c": 6.352, "beta": 90.67}, "sites": [["Sr", "2a", 0, 0, 0], ["Sr", "4e", 0.3298, 0.157, 0.8222], ["Si", "4e", 0.0777, 0.1862, 0.4632], ["Si", "4e", 0.1144, 0.6861, 0.0368], ["Si", "4e", 0.3497, 0.6892, 0.3793], ["Si", "4e", 0.3492, 0.5485, 0.8837], ["P", "4e", 0.1386, 0.0528, 0.6272], ["P", "4e", 0.1412, 0.1843, 0.1359], ["P", "4e", 0.1675, 0.5489, 0.8717], ["P", "4e", 0.1698, 0.6758, 0.3782], ["P", "4e", 0.4104, 0.1007, 0.2972], ["P", "4e", 0.4176, 0.5573, 0.2196], ["P", "4e", 0.4206, 0.6799, 0.7116]], "relaxed_in": "r²SCAN", "starting_structure": "a guess, made by putting other elements into another crystal's structure, and relaxing or resizing it with learned potentials"}, "values": {"bulk_modulus_GPa": 56.4, "shear_modulus_GPa": 38.2, "young_modulus_GPa": 93.6, "poisson_ratio": 0.22, "elastically_stable": true, "elastic_constants_GPa": {"C11": 134, "C12": 23.3, "C13": 27.2, "C22": 94.8, "C23": 37.0, "C33": 109, "C44": 44.6, "C55": 30.8, "C66": 37.7, "C15": -3.4, "C25": -6.6, "C35": -1.8, "C46": -7.1}, "density_g_per_cm3": 2.83, "hydrostatic_bulk_modulus_GPa": 55.8, "bulk_modulus_bounds_GPa": [55.8, 56.9], "shear_modulus_bounds_GPa": [37.2, 39.3], "universal_anisotropy_index": 0.3, "bulk_over_shear_modulus": 1.47, "young_moduli_along_x_y_z_GPa": [124, 79.6, 91.8], "linear_compressibilities_along_x_y_z_per_TPa": [5.16, 7.32, 5.45], "longitudinal_sound_speed_km_per_s": 6.16, "transverse_sound_speed_km_per_s": 3.68, "mean_sound_speed_km_per_s": 4.07, "debye_temperature_K": 435, "minimum_lattice_thermal_conductivity_W_per_m_K": 0.97}, "ground_state": {"method": "r²SCAN", "program": "dft", "energy_above_hull_meV_per_atom": 0, "magnetic_order": "none"}, "run_times": {"this_property": ["r²SCAN relaxation in a fixed cell for the elastic constants, 9 runs (50 atoms, 24 k-points): from 37 s (5 steps) to 91 s (6 steps) on 16 vCPUs (AMD EPYC), summing to 8.7 min."]}}